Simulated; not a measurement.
{"formula": "PbCe2Si2S8", "space_group": "Cc", "property": "Bader charges", "method": {"name": "r²SCAN, with Bader's analysis of the density", "program": "our DFT code", "known_error": "In our tests on over 100 crystals, our DFT code's and VASP's mean charges of an element differed by 0.01 e in the median, and by about 0.3 e at most, in perchlorates, where our DFT code's match a calculation with all the electrons."}, "notes": ["Sites are numbered by element in the order of the structure's list, and are given only where an element's atoms differ by 0.05 e or more.", "A Bader charge is not an oxidation state: in a salt it's usually smaller, and in an alloy it also counts how the atoms share the space.", "Our own script averages the atoms' charges, and gives any maximum of the density on a bond between two like atoms of a non-metal or metalloid to those atoms.", "The values leave out spin–orbit coupling.", "The remaining notes are on the crystal's structure and ground state.", "r²SCAN leaves the 4f electron of trivalent Ce at the Fermi level, which can make an insulator a metal. A partly filled 4f shell has several states in r²SCAN, and a calculation can end in one that is up to 0.1 eV per atom above the lowest.", "r²SCAN can choose the wrong magnetic order, or give one to a crystal that really has none."], "caution": "Some of these results are doubtful; see the notes after them.", "structure": {"cell": {"a": 15.552, "b": 9.143, "c": 10.237, "beta": 118.94}, "sites": [["Pb", "4a", 0, 0.0816, 0], ["Ce", "4a", 0.1644, 0.4398, 0.4885], ["Ce", "4a", 0.3197, 0.0969, 0.9928], ["Si", "4a", 0.074, 0.2653, 0.722], ["Si", "4a", 0.2522, 0.2381, 0.263], ["S", "4a", 0.092, 0.0557, 0.8196], ["S", "4a", 0.109, 0.3259, 0.1764], ["S", "4a", 0.2192, 0.3484, 0.7981], ["S", "4a", 0.2508, 0.0187, 0.1949], ["S", "4a", 0.3215, 0.2404, 0.5003], ["S", "4a", 0.327, 0.3677, 0.1768], ["S", "4a", 0.4947, 0.0941, 0.289], ["S", "4a", 0.4981, 0.2365, 0.9844]], "relaxed_in": "r²SCAN", "starting_structure": "a guess, made by putting other elements into another crystal's structure, and relaxing or resizing it with learned potentials"}, "values": {"mean_charges_e": null}, "ground_state": {"method": "r²SCAN", "program": "our DFT code", "energy_above_hull_meV_per_atom": 0, "magnetic_order": "antiferromagnetic", "kind_of_order_is_decided_in_this_method": false}, "notes_on_the_results": {"notes": ["A run for this analysis departs from the ground state's: a moment differs by 1.98 μB. So one of the two isn't converged, or they are in different states. For that reason its figures, which follow, don't count as the crystal's values.", "Bader charges, in e, as each element's mean: Pb +1.18, Ce +1.95, Si +2.71 and S −1.31.", "Where an element's atoms differ, their charges by site are: S1 −1.26, S2 −1.30, S3 −1.34, S4 −1.32, S5 −1.33, S6 −1.32, S7 −1.32 and S8 −1.33.", "The atoms' regions have mean volumes, in Å³, of: Pb 25.8, Ce 20.6, Si 5.4 and S 30.1.", "The remaining notes are on the crystal's structure and ground state.", "The magnetic order is undecided, since the lowest states are too close to rank with confidence.", "Beside the open 4f shell of trivalent Ce, the gap in r²SCAN usually opens at the 4f levels, and one of this size was typically a third of HSE06's in our tests."]}, "run_times": {"this_property": ["Our DFT code, r²SCAN single point with Bader charges (26 atoms, 60 k-points, spin-polarised): 47 min on 16 vCPUs (Intel Xeon)."]}}